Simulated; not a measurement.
{"formula": "Ra3Te2Se", "space_group": "P-3m1", "property": "effective masses", "method": {"name": "r²SCAN+rVV10 without spin–orbit coupling or phonons, as the bare bands' conductivity masses, averaged over each edge's carriers at 300 K", "program": "The DFT code and BoltzTraP2 26.3.1", "known_error": "In our tests against HSE06 with spin–orbit coupling, r²SCAN's mean masses were 8% off for the electrons of 12 semiconductors and 13% off for the holes of nine, which were mostly too light."}, "notes": ["A carrier's mass is the harmonic mean over directions.", "The distance to the next band is the least at one k-point, among the states within 0.1 eV of the edge.", "Spin–orbit coupling on its heavy atoms can change the masses markedly.", "Spin–orbit coupling splits a degenerate valence top, and can make the holes' density-of-states mass lighter.", "The remaining notes are on the crystal's structure and ground state.", "Nearly all the compounds of Ra from which the hull is built are copies of like elements' compounds, so a missing competing phase is likelier than usual.", "The gap in r²SCAN+rVV10 is typically 20 to 30% too narrow, by our tests.", "With spin–orbit coupling a gap in r²SCAN+rVV10 is usually too narrow, so it needn't be nearer the real one than the gap without."], "values": {"electron_mass_mₑ": 0.41, "electron_masses_by_direction_mₑ": {"in the ab plane": 0.41, "along c": 0.42}, "electron_density_of_states_mass_mₑ": 1.0, "effective_density_of_conduction_states_at_300_K_per_cm3": 2.5e+19, "conduction_bottom_at": "M", "distance_to_the_next_conduction_band_eV": 1.19, "hole_mass_mₑ": 0.95, "hole_masses_by_direction_mₑ": {"in the ab plane": 0.87, "along c": 1.2}, "hole_density_of_states_mass_mₑ": 1.7, "effective_density_of_valence_states_at_300_K_per_cm3": 5.4e+19, "valence_top_at": "Γ", "distance_to_the_next_valence_band_eV": 0.0}, "structure": {"cell": {"a": 4.999, "c": 12.273}, "sites": [["Ra", "1a", 0, 0, 0], ["Ra", "2d", "1/3", "2/3", 0.3463], ["Te", "2d", "1/3", "2/3", 0.8269], ["Se", "1b", 0, 0, 0.5]], "relaxed_in": "r²SCAN+rVV10", "starting_structure": "a guess, made by putting other elements into another crystal's structure, with its cell estimated from like compounds, by learned potentials and a fit to DFT's volumes"}, "ground_state": {"method": "r²SCAN+rVV10", "program": "dft", "energy_above_hull_meV_per_atom": 10, "magnetic_order": "none"}, "notes_on_the_results": {"notes": ["Two bands meet at the valence top, to within 5 meV."]}, "run_times": {"this_property": ["r²SCAN+rVV10 single point with band energies (6 atoms, 50 k-points, bands at 31 k-points): 33 s on 4 vCPUs (Intel Xeon).", "r²SCAN+rVV10 single point with band energies, 5 runs (6 atoms, 50 k-points): from 10 s (bands at 184 k-points) to 33 s (bands at 320 k-points) on 16 vCPUs, summing to 1.8 min.", "BoltzTraP2, band interpolation and Boltzmann transport (6 atoms, 6 bands, 640 irreducible k-points): 24 s on 4 vCPUs (AMD EPYC).", "Together these used 33 vCPU-minutes."]}}